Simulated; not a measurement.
{"series": "Local modes of C_Si–Na_i in α-quartz SiO₂, by charge", "what_changes": "the charge", "about": "These values are gathered from the members' own records, and the series may have further members that aren't given here. A pair of members is compared in the methods that have both. The methods disagree on it if two put it in opposite orders, each by more than any stated margin, and it's otherwise too close to tell if one is within that margin. Signs are counted likewise. A percentage is null where the mean size is within the margin. Agreement between methods doesn't show that they're right.", "quantities": [{"quantity": "the harmonic wavenumber of the highest local vibrational mode of the defect's light atoms and their neighbours, in cm⁻¹", "methods_and_checks": ["Plane-wave PAW DFT in VASP, by finite displacements, in cells of 64 to 224 sites. Each method relaxes the defect itself, on one fixed lattice. A mode counts as local only outside the host's phonon bands, so a defect with none may still vibrate faster than one whose mode lies in a gap between them. Another method's value is for the mode that is highest in r²SCAN, though it may not be that method's own highest. It's r²SCAN's value times their ratio, which may be from a smaller cell or fewer k-points. A small v is a vacancy. For modes of heavier atoms, r²SCAN passed a check against 45 measured lines in semiconductors, with none in an oxide. It found no mode for one. Its harmonic values of the rest were 2.0% off on average and 9% at worst, and its changes between defects in one host were 8% off, with the right sign in 269 of the 270 that were over 3%. HSE06 was about 2% off, and PBEsol and RPBE 3 to 4% too low."], "members": [{"member": "0", "note": "In r²SCAN it lies 10% above the host's phonon bands. The light atom with the largest share is C (41%), which is nearest to O at 1.32 Å and O at 1.38 Å.", "r²SCAN": 1347.0, "HSE06": 1387.0, "PBEsol": 1338.0, "RPBE": 1307.0}, {"member": "+1", "note": "In r²SCAN it lies in the gap between the host's phonon bands, from 861 to 1062 cm⁻¹. The light atom with the largest share is C (18%), which is nearest to O at 1.36 Å and O at 1.37 Å.", "r²SCAN": 1022.0, "HSE06": 1054.0, "PBEsol": 1004.0, "RPBE": 977.0}], "agreement": {"margin": 10.0, "all methods": {"on_each_member's_sign": {"agree": 2, "disagree": 0}, "on_each_pair's_order": {"agree": 1, "disagree": 0}}, "HSE06 against r²SCAN": {"on_each_member's_sign": {"agree": 2, "disagree": 0}, "on_each_pair's_order": {"agree": 1, "disagree": 0}, "mean_difference": 36.0, "mean_absolute_difference_as_percent_of_the_mean_size": 3.0, "mean_absolute_difference_in_changes_between_members_as_percent_of_their_mean_size": 2.5}, "PBEsol against r²SCAN": {"on_each_member's_sign": {"agree": 2, "disagree": 0}, "on_each_pair's_order": {"agree": 1, "disagree": 0}, "mean_difference": -13.5, "mean_absolute_difference_as_percent_of_the_mean_size": 1.1, "mean_absolute_difference_in_changes_between_members_as_percent_of_their_mean_size": 2.8}, "RPBE against r²SCAN": {"on_each_member's_sign": {"agree": 2, "disagree": 0}, "on_each_pair's_order": {"agree": 1, "disagree": 0}, "mean_difference": -42.5, "mean_absolute_difference_as_percent_of_the_mean_size": 3.6, "mean_absolute_difference_in_changes_between_members_as_percent_of_their_mean_size": 1.5}}}]}